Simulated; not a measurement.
{"formula": "La2Sc2As2O", "space_group": "I4/mmm", "property": "plasma frequency and Fermi velocity", "method": {"name": "r²SCAN", "program": "The DFT code and BoltzTraP2 26.3.1", "known_error": "In our tests on 28 metals, its plasma frequencies missed the measured ones by 13% in the median and were mostly too high, most of all in the magnets Fe and FeSn, at 1.7 and 2.6 times the measured."}, "notes": ["BoltzTraP2 interpolated the bands from 335 irreducible k-points. The sums over the Fermi surface are at 300 K, without spin–orbit coupling. The plasma frequency is Drude's, unscreened. All electrons are taken to have one mean free path λ, which isn't calculated. Correlations that make electrons heavier are left out."], "structure": {"cell": {"a": 4.295, "c": 16.099}, "sites": [["La", "4e", 0, 0, 0.1745], ["Sc", "4c", 0, 0.5, 0], ["As", "4e", 0, 0, 0.3779], ["O", "2a", 0, 0, 0]], "relaxed_in": "r²SCAN", "starting_structure": "a guess, made by putting other elements into another crystal's structure, and relaxing or resizing it with learned potentials"}, "values": {"plasma_frequency_eV": 2.64, "rms_fermi_velocity_1e5_m_per_s": 2.91, "resistivity_times_mean_free_path_1e-16_ohm_m2": 22.5, "lowest_plasma_frequency_eV": 1.94, "highest_plasma_frequency_eV": 2.94, "resistivity_times_mean_free_path_along_best_axis_1e-16_ohm_m2": 19.2, "resistivity_times_mean_free_path_along_worst_axis_1e-16_ohm_m2": 34.3}, "ground_state": {"method": "r²SCAN", "program": "dft", "energy_above_hull_meV_per_atom": 31, "magnetic_order": "none"}, "notes_on_the_results": {"notes": ["The plasma frequency is 2.94 eV in the ab plane and 1.94 along c, with a root mean square of 2.64. On their own k-mesh, these sums have 0.67 states per eV and atom at the Fermi level.", "The resistivity times λ is 19.2 × 10⁻¹⁶ Ω m² in the ab plane and 34.3 along c, with a harmonic mean of 22.5."]}, "run_times": {"this_property": ["r²SCAN single point with band energies, 2 runs (7 atoms, 400 k-points): 14 s (bands at 60 k-points) and 20 s (bands at 157 k-points) on 4 vCPUs (AMD EPYC).", "r²SCAN single point with band energies, 3 runs (7 atoms, 400 k-points): from 7 s (bands at 335 k-points) to 12 s (bands at 320 k-points) on 16 vCPUs (AMD EPYC), summing to 30 s.", "BoltzTraP2, band interpolation and Boltzmann transport, 3 runs (7 atoms, 5 bands): from 3 s (60 irreducible k-points) to 3 s (335 irreducible k-points) on 4 vCPUs (Intel Xeon), summing to 9 s.", "Together these used 11 vCPU-minutes."]}}